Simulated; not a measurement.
{"formula": "Ni5SiSe2", "space_group": "I4/mmm", "property": "magnetic ground state among collinear orders", "method": {"name": "r²SCAN+rVV10", "program": "dft", "known_error": "On metals of V to Ni other than oxides and halides in our tests, it told rightly whether a magnet has a net moment or is an antiferromagnet in 82 of 96, made strong magnets' net moments 14% too large on average, and gave moments to 13 of 22 that have no magnetic order. Its competing phases and elements may have used any of our builds. Put on one zero, their energies agreed within 0.13 meV per atom in nine of ten, but about one magnetic run in fifty ended in another state."}, "notes": ["The moments are spins alone, and a site's is that within a sphere whose radius is about 0.4 of its atom's shortest bond.", "A label such as Ni2 counts that element's sites, in the structure's order.", "Plain r²SCAN's moments in the antiferromagnetic metals that we tested were about right where the measured ones are large, but 1 to 2 μB too high where those are about 2 μB or less. Plain r²SCAN also gives moments, small or large, to many metals that have no magnetic order."], "caution": "Some of these results are doubtful; see the notes after them.", "structure": {"cell": {"a": 3.54, "c": 17.82}, "sites": [["Ni", "2a", 0, 0, 0], ["Ni", "8g", 0, 0.5, 0.0935], ["Si", "2b", 0, 0, 0.5], ["Se", "4e", 0, 0, 0.1777]], "relaxed_in": "r²SCAN+rVV10", "starting_structure": "a guess, made by putting other elements into another crystal's structure, and relaxing or resizing it with learned potentials"}, "values": {"magnetic_order": "antiferromagnetic", "kind_of_order_is_decided_in_this_method": false, "net_moment_μB_per_formula_unit": 0.0, "site_moments_μB": {"Ni2": [0.23, -0.23], "Se": [0.04, -0.04]}, "list_of_orders": [{"order": "the ground state's order (spins opposed in all of the Ni2–Ni2 pairs at 3.33 Å, all at 5.57 Å and none at 5.59 Å)", "energy_meV_per_magnetic_atom": -3.5}, {"order": "spins opposed in all of the Ni2–Ni2 pairs at 3.33 Å, none at 5.57 Å and none at 5.59 Å", "energy_meV_per_magnetic_atom": -1.8}, {"order": "no moments", "energy_meV_per_magnetic_atom": 0}]}, "ground_state": {"method": "r²SCAN+rVV10", "program": "dft", "energy_above_hull_meV_per_atom": 0}, "notes_on_the_results": {"notes": ["By their coarse meshes of k-points, the list's energies can be several meV off.", "The magnetic order is undecided, since the lowest states are too close to rank with confidence. The values are for one of them. Spins are parallel out to 2.50 Å, and opposed in all of the Ni2–Ni2 pairs at 3.33 Å and in none at 3.54 Å. The spins form alternating (001) layers, 3.3 to 5.6 Å apart. Only some starts reach its moments, and DFT often gives such a metal moments that the real one lacks, so this one's may not be real.", "This is the lowest state found from 15 collinear starts. The list's distances and energies, per magnetic atom, are from rougher runs with fewer k-points, on the structure relaxed from parallel spins. With the two compared states relaxed and with the full k-points, this state lies 2.4 meV per magnetic atom below the state without moments. The atoms that count as magnetic here are 4/5 of the Ni."]}}